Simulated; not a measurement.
{"formula": "Ti3Cr2Si3", "space_group": "P6_3/mcm", "property": "magnetic ordering temperature, exchange couplings and magnons", "method": {"name": "r²SCAN linear response, with a classical Monte Carlo", "program": "The DFT code and UppASD 6.0.2"}, "notes": ["The spins are turned slightly, with all the electrons free to relax, and the energy is mapped on E = −Σ J e·e over pairs of unit vectors, so a positive J favours parallel spins.", "The model leaves out anisotropy, which can hold a collinear order against a small gain.", "The Curie–Weiss temperature is much rougher than an ordering temperature, and can have the wrong sign where couplings compete.", "A coupling's neighbours are the number of such pairs that an atom of its first site has, on average.", "The remaining notes are on the crystal's structure and ground state.", "r²SCAN can give a metal moments that are too large, or that the real one lacks, and can choose the wrong order."], "caution": "Some of these results are doubtful; see the notes after them.", "values": {"neel_temperature_K": null, "mean_field_temperature_K": null, "curie_weiss_temperature_K": -294, "model_keeps_the_order": false, "magnon_bandwidth_meV": null, "mean_spins_with_what_they_induce_μB": {"Cr": 0.91}, "chief_couplings": [{"pair": "Cr–Cr", "distance_Å": 2.41, "neighbours": 2, "spins": "opposed", "J_meV": -63.0}, {"pair": "Cr–Cr", "distance_Å": 4.18, "neighbours": 3, "spins": "opposed", "J_meV": 14.9}, {"pair": "Cr–Cr", "distance_Å": 4.82, "neighbours": 6, "spins": "parallel", "J_meV": 3.0}, {"pair": "Cr–Cr", "distance_Å": 4.82, "neighbours": 2, "spins": "parallel", "J_meV": 1.0}, {"pair": "Cr–Cr", "distance_Å": 6.38, "neighbours": 6, "spins": "opposed", "J_meV": -2.8}, {"pair": "Cr–Cr", "distance_Å": 7.24, "neighbours": 2, "spins": "opposed", "J_meV": 3.4}, {"pair": "Cr–Cr", "distance_Å": 7.24, "neighbours": 6, "spins": "parallel", "J_meV": 0.2}, {"pair": "Cr–Cr", "distance_Å": 7.63, "neighbours": 12, "spins": "opposed", "J_meV": -1.1}, {"pair": "Cr–Cr", "distance_Å": 8.36, "neighbours": 6, "spins": "parallel", "J_meV": 2.0}, {"pair": "Cr–Cr", "distance_Å": 8.36, "neighbours": 3, "spins": "opposed", "J_meV": -0.1}]}, "structure": {"cell": {"a": 7.237, "c": 4.824}, "sites": [["Ti", "6g", 0.2423, 0, 0.25], ["Cr", "4d", "1/3", "2/3", 0], ["Si", "6g", 0.5965, 0, 0.25]], "relaxed_in": "r²SCAN", "starting_structure": "a guess, made by putting other elements into another crystal's structure, and relaxing or resizing it with learned potentials"}, "ground_state": {"method": "r²SCAN", "program": "dft", "energy_above_hull_meV_per_atom": 0, "magnetic_order": "antiferromagnetic"}, "notes_on_the_results": {"notes": ["The state that began with all its spins parallel has lost its moments, and lies 21 meV per spin above this order in r²SCAN, which is far less than parallel spins do in the model. So its spins don't follow the model, and none of these values can be relied on.", "In this calculation it is a metal.", "All of one atom's couplings add up to: Cr +129 meV. In such a sum each counts as positive where it favours this order. The model fades them out between 12 and 24 Å, and each sum is of the faded ones, though the chief couplings are given whole. In the model, parallel spins lie 103 meV per spin above this order, with the structure held.", "Cooled in UppASD, the model ends in a spiral or canted state, 17 meV per spin below this order. That gain is 20.8% of the cooled state's energy. In that state the Cr–Cr pairs at 2.41 Å that are opposed in this order have a mean cosine of −0.65, and the Cr–Cr pairs at 4.18 Å that are opposed in this order have a mean cosine of +1.00.", "In a classical Monte Carlo (UppASD) the cooled state orders at 346 K, against 625 K in mean field. Since that state isn't the collinear order that was calculated, neither of its temperatures is given as a value. Couplings from small turns may not hold so far from the calculated order, so they suggest only that turning some spins would lower it. Moments this small change their size as they turn, which the model leaves out, so the temperatures may be wrong by a factor of two or more.", "The response is on a k-mesh of 490 points, with a smearing of 0.1 eV.", "A metal's distant couplings converge slowly. In our test on 142 metals of up to 16 atoms, by the force theorem, a k-mesh 1.5 times as fine, with the couplings faded out by 36 Å, changed the mean-field temperature by a median 1%. It changed those stiffnesses and magnon speeds that we would give as values by a median 3%, and one in ten by over 14%, and it reversed the order's stability against small turns in 9 of the metals."]}, "run_times": {"this_property": ["r²SCAN single point (16 atoms, 96 k-points, spin-polarised, light settings): 20 s on 4 vCPUs (AMD EPYC).", "r²SCAN single point with exchange couplings (16 atoms, 490 k-points, spin-polarised): 6.9 min on 16 vCPUs (Intel Xeon).", "UppASD, classical Heisenberg Monte Carlo temperature scan with the model's ground state (4 spins and 2,076 couplings per cell, supercells of some thousands of spins): 15 min on 2 vCPUs (AMD EPYC).", "Together these used 2.4 vCPU-hours."]}}